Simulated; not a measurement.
{"material": "P6₃/mmc Ti₃Al(0001) on P-3m1 CaZn₂As₂(0001)", "family": "metals on semiconductors and insulators", "design": {"substrate": "CaZn2As2", "film": "Ti3Al", "fit": 1}, "method": "One abrupt interface between two stoichiometric slabs in vacuum, at 0 K, with the film strained to the substrate. Indices are on the axes of each space group's standard setting. Each crystal was relaxed beforehand in r²SCAN+rVV10 in VASP. The learned potential PET-MAD ranked its faces and endings, and with D3 chose the arrangement, and but for magnetic metals and some other magnets set the film's thinning and inner displacements and each slab's far face, which DFT holds as they are. r²SCAN+rVV10 in our DFT code (PAW, 480 eV, dipole correction) relaxed up to 6 Å on each side of the interface, and the same atoms of each slab alone, for up to three pairs of endings. The values are those of the pair with the highest work of separation less the cost of its two cuts, which is the potential's less what the bare slabs gain in DFT. Band edges are those of the unstrained bulk crystals in HSE06, plus any spin–orbit shift from r²SCAN in VASP, lined up by the atoms' potentials in each slab's middle, and followed to the interface along any field there.", "check_against_measurements": {"summary": "The barriers were compared with published measurements on 249 pairs, whatever face was measured and with a pair's two barriers related by its measured gap, and were 0.45 eV off for electrons and 0.53 for holes (root mean square), with the largest misses on wide gaps. Their differences between two substrates under one metal beat predicting none, though for electrons only narrowly without the gaps of over 5 eV, but those between two metals on one substrate didn't: they were 0.44 eV off against 0.38, though 70% of those measured at 0.2 eV or more had the right sign. The works were compared with those of 62 pairs, mostly from liquid drops on ceramics or glass and then raised by 28% (the median by which the solid metals' calculated surface energies exceed their liquids' measured surface tensions), and were 0.76 J/m² too high on average, most of all on nitrides, SiC and diamond, and their differences were worse than predicting none (1.04 against 0.54 J/m²). The dipole is unchecked. Where two metals' barriers were calculated to differ by 0.65 eV or more, the measured difference was typically a third of that, so a ranking of metals is the calculation's, and may not hold in real contacts. The 25 electron barriers that were calculated at 0.6 eV or less, with 1.5 eV or more for holes, were 0.5 eV too low on average. About a fifth of the library was added after this comparison: most of its magnets, ordered alloys and semimetals, every crystal of over 24 atoms, and those with Pr, Nd or a noble gas. Eleven electron barriers with those metals, seven of them Cr's, were then 0.77 eV off, or 0.43 without Cr on BN, which was 2.2 eV too low. Three more were stopped unfinished.", "properties": {"electron barrier": {"bar": "missed, with an error in a change of substrate of 0.63 eV, against a bar of 0.40 and 1.31 for predicting no change", "least_change_taken_as_resolved": "0.65 eV"}, "hole barrier": {"bar": "missed, with an error in a change of substrate of 0.80 eV, against a bar of 0.40 and 1.71 for predicting no change", "least_change_taken_as_resolved": "0.8 eV"}}, "failed": {"a barrier's change between two metals on one substrate": "an error of 0.44 eV, against a bar of 0.40 and 0.38 for predicting no change", "work of separation": "an error in a change of 1.04 J/m², against a bar of 0.45 and 0.54 for predicting no change"}}, "known_limit": "Against measurements of liquid metals on crystals with a gap, this method's works of separation did worse than predicting no change. They are those of ideal, clean faces, and can be many times the measured ones, above all on diamond, SiC and nitrides.", "warnings": ["Nothing tests how far the two crystals would react in time, or whether this interface could be grown. Other faces, endings or oxygen contents can give very different values."], "substrate": {"formula": "CaZn2As2", "space_group": "P-3m1", "lattice_lengths_A": [4.134, 4.134, 6.963], "face": "(0001)", "cells_in_the_ending": 1, "outer_planes_before_relaxing": "Zn, As at 0.8 Å, Ca at 2.6 Å", "on_the_relaxed_bare_face": "each element's outermost atom lies at a depth of 0.0 Å for Zn, 0.4 Å for As and 2.3 Å for Ca", "hse06_gap_eV": 1.21, "r2scan_rvv10_gap_without_spin_orbit_coupling_eV": 0.89, "spin_orbit_coupling_included": true, "bare_ionisation_energy_eV": 4.57, "bare_electron_affinity_eV": 3.36}, "film": {"formula": "Ti3Al", "space_group": "P6_3/mmc", "lattice_lengths_A": [5.74, 5.74, 4.624], "face": "(0001)", "cells_in_the_ending": 1, "outer_planes_before_relaxing": "Ti₃Al, Ti₃Al at 2.3 Å", "on_the_relaxed_bare_face": "each element's outermost atom lies at a depth of 0.0 Å for Al and 0.1 Å for Ti", "note": "The lattice lengths are the unstrained crystal's, and the bare levels the strained film's.", "bare_work_function_eV": 4.48}, "fit": "4 cells of Ti₃Al(0001) on 7 of CaZn₂As₂(0001), with [2-1-10] along [5-4-10], in 103.6 Å² and 220 atoms; the film is strained by −4.7% and −4.7% in the plane and +2.5% along its normal", "values": {"electron_barrier_eV": 0.73, "hole_barrier_eV": 0.49, "work_of_separation_J_per_m2": 2.19, "shortest_distance_across_A": 2.53, "interface_dipole_eV": 0.39}, "standard_errors": {}, "definitions": {"electron_barrier_eV": "The substrate's conduction edge less the Fermi level.", "hole_barrier_eV": "The Fermi level less the substrate's valence edge.", "work_of_separation_J_per_m2": "The energy to part the interface into two relaxed slabs, with the film still strained.", "shortest_distance_across_A": "The shortest distance between an atom of the substrate and one of the film.", "interface_dipole_eV": "How far joining raises the film's levels against the substrate's, from where a common vacuum level puts them."}, "search": ["the learned potential PET-MAD, with D3's dispersion, relaxed 32 placings, and has a work of separation of 2.26 J/m² for this one", "CaZn₂As₂ ends, before relaxing and in one cell of its face, in Zn, As at 0.8 Å, Ca at 2.6 Å", "Ti₃Al ends, before relaxing and in one cell of its face, in Ti₃Al, Ti₃Al at 2.3 Å"], "other_endings": [], "bonding": "shortest distance across 2.53 Å (Al–Zn, the film's atom first); contacts within 1.17 times their covalent radii and 0.7 Å of both atoms' shortest: Al–Zn 5.8 per nm² at 2.53–2.76 Å, Ti–Zn 16.4 per nm² at 2.56–3.19 Å, Ti–As 12.6 per nm² at 2.69–3.25 Å", "structure": {"cell_A": [[-2.067, 10.739, 0.0], [-8.267, -7.16, 0.0], [0.0, 0.0, 50.4]], "symbols": "Zn As Ca As Zn Zn As Ca As Zn Zn As Ca As Zn Zn As Ca As Zn Zn As Ca As Zn Zn As Ca As Zn Zn As Ca As Zn Zn As Ca As Zn Zn As Ca As Zn Zn As Ca As Zn Zn As Ca As Zn Zn As Ca As Zn Zn As Ca As Zn Zn As Ca As Zn Zn As Ca As Zn Zn As Ca As Zn Zn As Ca As Zn Zn As Ca As Zn Zn As Ca As Zn Zn As Ca As Zn Zn As Ca As Zn Zn As Ca As Zn Zn As Ca As Zn Zn As Ca As Zn Zn As Ca As Zn Zn As Ca As Zn Zn As Ca As Zn Zn As Ca As Zn Ti Ti Ti Al Ti Ti Ti Al Ti Ti Ti Al Ti Ti Ti Al Ti Ti Ti Al Ti Ti Ti Al Ti Ti Ti Al Ti Ti Ti Al Ti Ti Ti Al Ti Ti Ti Al Ti Ti Ti Al Ti Ti Ti Al Ti Ti Ti Al Ti Ti Ti Al Ti Ti Ti Al Ti Ti Ti Al Ti Ti Ti Al Ti Ti Ti Al Ti Ti Ti Al Ti Ti Ti Al", "substrate_atoms": 140, "positions_from_the_learned_potential_A": [[-4.13, -2.39, 6.56], [-6.2, -1.19, 6.93], [-6.2, -3.57, 8.87], [-4.13, -2.39, 10.67], [-6.2, -1.19, 11.44], [-4.13, -2.39, 13.26], [-6.2, -1.19, 14.03], [-6.2, -3.58, 15.83], [-4.13, -2.39, 17.63], [-6.2, -1.19, 18.4], [-4.13, -2.39, 20.22], [-6.2, -1.19, 20.99], [-6.2, -3.58, 22.79], [-4.13, -2.39, 24.6], [-6.2, -1.19, 25.37], [-4.13, -2.39, 27.18], [-6.26, -1.21, 27.98], [-6.26, -3.61, 29.83], [-3.93, -2.23, 31.87], [-6.26, -1.31, 32.17], [-6.2, 1.19, 6.56], [-8.27, 2.39, 6.93], [-8.26, 0.0, 8.87], [-6.2, 1.19, 10.67], [-8.27, 2.39, 11.44], [-6.2, 1.19, 13.26], [-8.27, 2.39, 14.03], [-8.27, 0.0, 15.83], [-6.2, 1.19, 17.63], [-8.27, 2.39, 18.4], [-6.2, 1.19, 20.22], [-8.27, 2.39, 20.99], [-8.27, 0.0, 22.79], [-6.2, 1.19, 24.6], [-8.27, 2.39, 25.37], [-6.2, 1.19, 27.18], [-8.22, 2.34, 27.97], [-8.28, -0.02, 29.98], [-5.95, 1.15, 31.88], [-8.16, 2.31, 32.2], [-2.07, 1.19, 6.56], [-4.14, 2.39, 6.93], [-4.13, 0.0, 8.87], [-2.07, 1.19, 10.67], [-4.13, 2.39, 11.44], [-2.07, 1.19, 13.26], [-4.13, 2.39, 14.03], [-4.13, 0.0, 15.83], [-2.07, 1.19, 17.63], [-4.13, 2.39, 18.4], [-2.07, 1.19, 20.22], [-4.13, 2.39, 20.99], [-4.13, 0.0, 22.79], [-2.07, 1.19, 24.6], [-4.13, 2.39, 25.37], [-2.07, 1.19, 27.18], [-4.16, 2.4, 27.92], [-4.26, -0.12, 29.66], [-2.03, 1.24, 30.45], [-3.5, 2.04, 32.1], [-4.13, 4.77, 6.56], [-6.2, 5.97, 6.93], [-6.2, 3.58, 8.87], [-4.13, 4.77, 10.67], [-6.2, 5.97, 11.44], [-4.13, 4.77, 13.26], [-6.2, 5.97, 14.03], [-6.2, 3.58, 15.83], [-4.13, 4.77, 17.63], [-6.2, 5.97, 18.4], [-4.13, 4.77, 20.22], [-6.2, 5.97, 20.99], [-6.2, 3.58, 22.79], [-4.13, 4.77, 24.6], [-6.2, 5.97, 25.37], [-4.13, 4.77, 27.18], [-6.2, 5.97, 28.03], [-6.18, 3.54, 29.81], [-4.17, 4.52, 31.89], [-6.23, 5.98, 32.23], [-8.27, 4.77, 6.56], [-8.27, -4.77, 6.93], [-8.26, -7.15, 8.87], [-8.27, 4.77, 10.67], [-8.27, -4.77, 11.44], [-8.27, 4.77, 13.26], [-8.27, -4.77, 14.03], [0.0, 0.0, 15.83], [-8.27, 4.77, 17.63], [-8.27, -4.77, 18.4], [-8.27, 4.77, 20.22], [-8.27, -4.77, 20.99], [0.0, 0.0, 22.79], [-8.27, 4.77, 24.6], [-8.27, -4.77, 25.37], [-8.27, 4.77, 27.18], [-8.25, -4.76, 27.92], [-10.15, 3.49, 29.65], [-8.39, 4.75, 31.75], [-0.48, 2.01, 32.09], [-8.27, -2.39, 6.56], [-2.07, 5.97, 6.93], [-2.06, 3.58, 8.87], [-8.27, -2.39, 10.67], [-2.07, 5.97, 11.44], [-8.27, -2.39, 13.26], [-2.07, 5.97, 14.03], [-2.07, 3.58, 15.83], [-8.27, -2.39, 17.63], [-2.07, 5.97, 18.4], [-8.27, -2.39, 20.22], [-2.07, 5.97, 20.99], [-2.07, 3.58, 22.79], [-8.27, -2.39, 24.6], [-2.07, 5.97, 25.37], [-8.27, -2.39, 27.18], [-2.06, 6.03, 27.97], [-2.13, 3.81, 29.68], [-8.41, -2.6, 31.96], [-2.18, 6.05, 32.18], [-2.07, 8.35, 6.56], [-2.07, -1.19, 6.93], [-4.13, 7.16, 8.87], [-2.07, 8.35, 10.67], [-2.07, -1.19, 11.44], [-2.07, 8.35, 13.26], [-2.07, -1.19, 14.03], [-4.13, 7.16, 15.83], [-2.07, 8.35, 17.63], [-2.07, -1.19, 18.4], [-2.07, 8.35, 20.22], [-2.07, -1.19, 20.99], [-4.13, 7.16, 22.79], [-2.07, 8.35, 24.6], [-2.07, -1.19, 25.37], [-2.07, 8.35, 27.18], [-2.06, -1.22, 27.92], [-4.15, 7.22, 29.8], [-2.22, 8.56, 31.9], [-2.08, -0.41, 32.11], [-6.76, 0.34, 43.73], [-4.79, 2.06, 43.74], [-4.29, -0.51, 43.74], [-7.35, 3.02, 43.84], [-5.81, 3.31, 41.43], [-7.85, 1.55, 41.43], [-8.36, 4.2, 41.43], [-5.27, 0.63, 41.39], [-6.8, 0.34, 39.05], [-4.77, 2.1, 39.05], [-4.26, -0.54, 39.05], [-7.34, 3.02, 39.04], [-5.84, 3.3, 36.73], [-7.86, 1.54, 36.73], [-8.4, 4.21, 36.68], [-5.27, 0.64, 36.63], [-6.81, 0.41, 34.29], [-4.8, 2.17, 34.32], [-4.27, -0.54, 34.12], [-7.37, 3.03, 34.5], [-7.8, 5.71, 43.73], [-5.82, 7.43, 43.74], [-5.32, 4.85, 43.74], [-6.31, -2.35, 43.84], [-4.78, -2.06, 41.43], [-6.82, -3.82, 41.43], [-7.32, -1.17, 41.43], [-6.31, 6.0, 41.39], [-7.83, 5.71, 39.05], [-5.8, 7.47, 39.05], [-5.3, 4.83, 39.05], [-6.31, -2.35, 39.04], [-4.74, -2.01, 36.7], [-6.8, -3.78, 36.73], [-7.32, -1.16, 36.72], [-6.32, 6.0, 36.71], [-7.87, 5.68, 34.32], [-5.84, 7.46, 34.41], [-5.28, 4.85, 34.43], [-6.27, -2.32, 34.49], [-2.63, 3.92, 43.73], [-8.92, -1.52, 43.74], [-8.42, -4.09, 43.74], [-3.21, 6.6, 43.84], [-1.68, 6.89, 41.43], [-3.72, 5.13, 41.43], [-4.22, 7.78, 41.43], [-1.14, 4.21, 41.39], [-2.66, 3.92, 39.05], [-8.9, -1.48, 39.05], [-8.4, -4.12, 39.05], [-3.21, 6.6, 39.04], [-1.68, 6.88, 36.73], [-3.71, 5.08, 36.7], [-4.2, 7.74, 36.72], [-1.14, 4.21, 36.68], [-2.65, 3.95, 34.18], [-8.83, -1.48, 34.34], [-8.34, -4.07, 34.41], [-3.2, 6.55, 34.48], [-3.66, 9.29, 43.73], [-9.95, 3.85, 43.74], [-9.46, 1.28, 43.74], [-2.18, 1.23, 43.84], [-0.64, 1.52, 41.43], [-2.68, -0.24, 41.43], [-3.19, 2.41, 41.43], [-2.17, 9.58, 41.39], [-3.7, 9.29, 39.05], [-9.93, 3.89, 39.05], [-9.43, 1.25, 39.05], [-2.18, 1.23, 39.04], [-0.64, 1.5, 36.62], [-2.69, -0.24, 36.61], [-3.17, 2.42, 36.62], [-2.18, 9.58, 36.64], [-3.72, 9.18, 34.34], [-9.9, 3.85, 34.11], [-9.44, 1.17, 34.33], [-2.14, 1.23, 34.25]], "relaxed_positions_A": [[-4.13, -2.39, 6.56], [-6.2, -1.19, 6.93], [-6.2, -3.57, 8.87], [-4.13, -2.39, 10.67], [-6.2, -1.19, 11.44], [-4.13, -2.39, 13.26], [-6.2, -1.19, 14.03], [-6.2, -3.58, 15.83], [-4.13, -2.39, 17.63], [-6.2, -1.19, 18.4], [-4.13, -2.39, 20.22], [-6.2, -1.19, 20.99], [-6.2, -3.58, 22.79], [-4.13, -2.39, 24.6], [-6.2, -1.19, 25.37], [-4.13, -2.39, 27.18], [-6.26, -1.21, 27.97], [-6.27, -3.61, 29.82], [-4.04, -2.28, 31.79], [-6.32, -1.37, 32.25], [-6.2, 1.19, 6.56], [-8.27, 2.39, 6.93], [-8.26, 0.0, 8.87], [-6.2, 1.19, 10.67], [-8.27, 2.39, 11.44], [-6.2, 1.19, 13.26], [-8.27, 2.39, 14.03], [-8.27, 0.0, 15.83], [-6.2, 1.19, 17.63], [-8.27, 2.39, 18.4], [-6.2, 1.19, 20.22], [-8.27, 2.39, 20.99], [-8.27, 0.0, 22.79], [-6.2, 1.19, 24.6], [-8.27, 2.39, 25.37], [-6.2, 1.19, 27.18], [-8.22, 2.34, 27.97], [-8.28, -0.0, 29.99], [-5.94, 1.13, 31.89], [-8.09, 2.35, 32.28], [-2.07, 1.19, 6.56], [-4.14, 2.39, 6.93], [-4.13, 0.0, 8.87], [-2.07, 1.19, 10.67], [-4.13, 2.39, 11.44], [-2.07, 1.19, 13.26], [-4.13, 2.39, 14.03], [-4.13, 0.0, 15.83], [-2.07, 1.19, 17.63], [-4.13, 2.39, 18.4], [-2.07, 1.19, 20.22], [-4.13, 2.39, 20.99], [-4.13, 0.0, 22.79], [-2.07, 1.19, 24.6], [-4.13, 2.39, 25.37], [-2.07, 1.19, 27.18], [-4.15, 2.39, 27.92], [-4.27, -0.12, 29.65], [-2.08, 1.21, 30.51], [-3.57, 2.11, 32.13], [-4.13, 4.77, 6.56], [-6.2, 5.97, 6.93], [-6.2, 3.58, 8.87], [-4.13, 4.77, 10.67], [-6.2, 5.97, 11.44], [-4.13, 4.77, 13.26], [-6.2, 5.97, 14.03], [-6.2, 3.58, 15.83], [-4.13, 4.77, 17.63], [-6.2, 5.97, 18.4], [-4.13, 4.77, 20.22], [-6.2, 5.97, 20.99], [-6.2, 3.58, 22.79], [-4.13, 4.77, 24.6], [-6.2, 5.97, 25.37], [-4.13, 4.77, 27.18], [-6.2, 5.97, 28.02], [-6.17, 3.54, 29.82], [-4.14, 4.65, 31.81], [-6.24, 5.98, 32.22], [-8.27, 4.77, 6.56], [-8.27, -4.77, 6.93], [-8.26, -7.15, 8.87], [-8.27, 4.77, 10.67], [-8.27, -4.77, 11.44], [-8.27, 4.77, 13.26], [-8.27, -4.77, 14.03], [0.0, 0.0, 15.83], [-8.27, 4.77, 17.63], [-8.27, -4.77, 18.4], [-8.27, 4.77, 20.22], [-8.27, -4.77, 20.99], [0.0, 0.0, 22.79], [-8.27, 4.77, 24.6], [-8.27, -4.77, 25.37], [-8.27, 4.77, 27.18], [-8.26, -4.76, 27.92], [-10.17, 3.52, 29.65], [-8.41, 4.78, 31.77], [-0.55, 2.03, 32.13], [-8.27, -2.39, 6.56], [-2.07, 5.97, 6.93], [-2.06, 3.58, 8.87], [-8.27, -2.39, 10.67], [-2.07, 5.97, 11.44], [-8.27, -2.39, 13.26], [-2.07, 5.97, 14.03], [-2.07, 3.58, 15.83], [-8.27, -2.39, 17.63], [-2.07, 5.97, 18.4], [-8.27, -2.39, 20.22], [-2.07, 5.97, 20.99], [-2.07, 3.58, 22.79], [-8.27, -2.39, 24.6], [-2.07, 5.97, 25.37], [-8.27, -2.39, 27.18], [-2.06, 6.03, 27.97], [-2.12, 3.78, 29.67], [-8.47, -2.59, 31.93], [-2.18, 6.15, 32.27], [-2.07, 8.35, 6.56], [-2.07, -1.19, 6.93], [-4.13, 7.16, 8.87], [-2.07, 8.35, 10.67], [-2.07, -1.19, 11.44], [-2.07, 8.35, 13.26], [-2.07, -1.19, 14.03], [-4.13, 7.16, 15.83], [-2.07, 8.35, 17.63], [-2.07, -1.19, 18.4], [-2.07, 8.35, 20.22], [-2.07, -1.19, 20.99], [-4.13, 7.16, 22.79], [-2.07, 8.35, 24.6], [-2.07, -1.19, 25.37], [-2.07, 8.35, 27.18], [-2.06, -1.21, 27.92], [-4.13, 7.23, 29.82], [-2.19, 8.62, 31.9], [-2.14, -0.52, 32.13], [-6.73, 0.33, 43.78], [-4.75, 2.05, 43.78], [-4.26, -0.53, 43.78], [-7.31, 3.0, 43.88], [-5.78, 3.3, 41.47], [-7.82, 1.54, 41.47], [-8.32, 4.19, 41.47], [-5.24, 0.62, 41.44], [-6.76, 0.33, 39.09], [-4.73, 2.08, 39.09], [-4.23, -0.55, 39.09], [-7.31, 3.01, 39.09], [-5.8, 3.3, 36.76], [-7.82, 1.53, 36.78], [-8.38, 4.2, 36.74], [-5.24, 0.62, 36.69], [-6.82, 0.41, 34.33], [-4.78, 2.1, 34.4], [-4.27, -0.56, 34.11], [-7.33, 3.02, 34.59], [-7.76, 5.7, 43.78], [-5.79, 7.42, 43.78], [-5.29, 4.84, 43.78], [-6.28, -2.37, 43.88], [-4.74, -2.07, 41.47], [-6.78, -3.83, 41.47], [-7.29, -1.18, 41.47], [-6.27, 5.99, 41.44], [-7.79, 5.7, 39.09], [-5.77, 7.45, 39.09], [-5.26, 4.82, 39.09], [-6.28, -2.36, 39.09], [-4.7, -2.04, 36.75], [-6.76, -3.81, 36.76], [-7.29, -1.17, 36.77], [-6.27, 5.99, 36.72], [-7.8, 5.65, 34.37], [-5.81, 7.49, 34.38], [-5.2, 4.84, 34.38], [-6.25, -2.35, 34.58], [-2.6, 3.91, 43.78], [-8.89, -1.53, 43.78], [-8.39, -4.11, 43.78], [-3.18, 6.58, 43.88], [-1.64, 6.88, 41.47], [-3.68, 5.12, 41.47], [-4.19, 7.77, 41.47], [-1.11, 4.2, 41.44], [-2.63, 3.91, 39.09], [-8.87, -1.5, 39.09], [-8.36, -4.13, 39.09], [-3.18, 6.59, 39.09], [-1.64, 6.87, 36.78], [-3.67, 5.07, 36.75], [-4.18, 7.73, 36.77], [-1.11, 4.19, 36.71], [-2.62, 3.96, 34.13], [-8.8, -1.49, 34.4], [-8.32, -4.1, 34.44], [-3.17, 6.56, 34.57], [-3.63, 9.28, 43.78], [-9.92, 3.84, 43.78], [-9.42, 1.26, 43.78], [-2.15, 1.21, 43.88], [-0.61, 1.51, 41.47], [-2.65, -0.25, 41.47], [-3.16, 2.4, 41.47], [-2.14, 9.57, 41.44], [-3.66, 9.28, 39.09], [-9.9, 3.87, 39.09], [-9.4, 1.24, 39.09], [-2.14, 1.22, 39.09], [-0.62, 1.46, 36.64], [-2.68, -0.23, 36.64], [-3.12, 2.4, 36.64], [-2.14, 9.57, 36.7], [-3.66, 9.21, 34.42], [-9.86, 3.83, 34.11], [-9.41, 1.16, 34.37], [-2.13, 1.21, 34.24]], "largest_force_eV_per_A": 0.04}, "run_times": ["structure search with the learned potential PET-MAD and D3 (220 atoms): 273 s on 16 vCPUs (AMD EPYC).", "r²SCAN+rVV10 potentials and edges of a bulk crystal in our DFT code (5 atoms): 8 s on 16 vCPUs (Intel Xeon).", "HSE06 band edges of a bulk crystal in our DFT code (5 atoms): 12 s on 16 vCPUs (Intel Xeon).", "r²SCAN+rVV10 relaxation of a slab in our DFT code, 3 runs (80 to 220 atoms): 88 to 1,150 s each on 16 vCPUs (Intel Xeon).", "r²SCAN+rVV10 single point of a slab in our DFT code (220 atoms): 666 s on 60 vCPUs (Intel Xeon).", "r²SCAN+rVV10 single point of a slab in our DFT code, 2 runs (80 to 140 atoms): 182 to 657 s each on 16 vCPUs (Intel Xeon)."]}